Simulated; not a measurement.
{"series": "The size of W on a site of Ga in crystals with a gap, at the charge -1", "what_changes": "the host", "about": "These values are gathered from the members' own records, and the series may have further members that aren't given here. A pair of members is compared in the methods that have both. The methods disagree on it if two put it in opposite orders, each by more than any stated margin, and it's otherwise too close to tell if one is within that margin. Signs are counted likewise. A percentage is null where the mean size is within the margin. Agreement between methods doesn't show that they're right.", "quantities": [{"quantity": "the relaxation volume with the Fermi level tied to the valence band's edge, in Å³", "methods_and_checks": ["Plane-wave PAW DFT, from supercells' stresses, with each method on its own lattice. Against measurements, and as a share of their mean size, HSE06 missed the volumes of 12 dopants in Si, Ge, GaAs and diamond by 20% on average, the pressure shifts of 16 levels in Si, Ge, GaAs and InP by 19%, and the traceless dipoles of 6 defects in Si and diamond by 26%, with every clear sign right. Most of those levels' shifts are largely the band's own. No other host was checked, and so no oxide or nitride."], "members": [{"member": "zinc-blende GaAs", "HSE06": 2.6, "DD-r²SCAN": 3.1, "r²SCAN": 2.9}, {"member": "zinc-blende GaP", "HSE06": 1.1, "DD-r²SCAN": 1.5, "r²SCAN": 1.2}], "agreement": {"margin": 0.7, "all methods": {"on_each_member's_sign": {"agree": 2, "disagree": 0}, "on_each_pair's_order": {"agree": 1, "disagree": 0}}, "DD-r²SCAN against HSE06": {"on_each_member's_sign": {"agree": 2, "disagree": 0}, "on_each_pair's_order": {"agree": 1, "disagree": 0}, "mean_difference": 0.45, "mean_absolute_difference_as_percent_of_the_mean_size": 24.3, "mean_absolute_difference_in_changes_between_members_as_percent_of_their_mean_size": 6.7}, "r²SCAN against HSE06": {"on_each_member's_sign": {"agree": 2, "disagree": 0}, "on_each_pair's_order": {"agree": 1, "disagree": 0}, "mean_difference": 0.2, "mean_absolute_difference_as_percent_of_the_mean_size": 10.8, "mean_absolute_difference_in_changes_between_members_as_percent_of_their_mean_size": 13.3}}}]}